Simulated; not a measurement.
{"formula": "Ca2TiIr3", "space_group": "P6_3/mmc", "property": "magnetic ground state among collinear orders", "method": {"name": "r²SCAN", "program": "dft", "known_error": "On metals with no moment on V to Ni or in an f shell in our tests, it told rightly whether a magnet has a net moment or is an antiferromagnet in 4 of 7, gave moments to 7 of 18 that have no magnetic order, and made weak magnets' moments several times too large. Its competing phases and elements may have used any of our builds. Put on one zero, their energies agreed within 0.13 meV per atom in nine of ten, but about one magnetic run in fifty ended in another state."}, "notes": ["The values leave out spin–orbit coupling."], "values": {"magnetic_order": "none", "kind_of_order_is_decided_in_this_method": true, "net_moment_μB_per_formula_unit": 0.0}, "structure": {"cell": {"a": 5.61, "c": 7.96}, "sites": [["Ca", "4f", "1/3", "2/3", 0.0685], ["Ti", "2a", 0, 0, 0], ["Ir", "6h", 0.8283, 0.6566, 0.25]], "relaxed_in": "r²SCAN", "starting_structure": "a guess, made by putting other elements into another crystal's structure, and relaxing or resizing it with learned potentials"}, "ground_state": {"method": "r²SCAN", "program": "dft", "energy_above_hull_meV_per_atom": 0}, "notes_on_the_results": {"notes": ["No lower state came from starting with parallel or opposed spins."]}}